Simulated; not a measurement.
{"material": "amorphous Si₇₀Al₂₀Ta₁₀ oxide", "family": "silicate, aluminate and oxynitride glasses", "design": {"Al": 20, "Mg": 0, "Sr": 0, "La": 0, "Y": 0, "Sc": 0, "Ta": 10, "Ti": 0, "nitrogen": 0}, "nominal_atomic_percent": {"Si": 23.73, "Al": 6.78, "Ta": 3.39, "O": 66.1}, "method": "One small cell of this glass, which a learned potential quenched from the melt. r²SCAN in the DFT code relaxed the atoms without spin, in a cell whose volume the potential had set, and HSE06 was run on the result. A gap lies between a cell's highest filled and lowest empty levels at Γ, so tail and defect states count. The formation energy is from the elements' crystals and O₂ and N₂ molecules, with no correction. The quench is many orders of magnitude faster than any real melt's, and the glass has no hydrogen or pores, so a deposited film may be denser or lighter. This composition may crystallise or unmix when it is really melted.", "check_against_measurements": "None of these values has been checked against measurements.", "atoms_in_the_cell": {"Al": 6, "O": 52, "Si": 19, "Ta": 2}, "shows_crystalline_order": false, "formation_energy_ev_per_atom": -2.957, "r2scan_gap_ev": 4.046, "hse06_gap_ev": 5.276, "relaxation": {"converged": true, "steps": 10, "energy_change_ev": -0.176, "largest_force_left_ev_per_angstrom": 0.055}, "structure_from_the_learned_potential": {"cubic_cell_side_angstrom": 10.587, "positions_angstrom": {"Al": [[2.223, 1.015, 0.352], [5.501, 6.342, 4.267], [9.652, 4.209, 10.254], [8.694, 0.192, 6.253], [2.804, 5.178, 3.634], [8.554, 3.025, 6.27]], "O": [[9.852, 9.775, 5.476], [3.967, 8.89, 10.513], [6.545, 5.492, 8.594], [3.548, 6.768, 3.916], [7.061, 3.681, 6.772], [1.41, 2.689, 6.009], [1.014, 10.359, 0.553], [7.239, 10.311, 3.746], [1.519, 4.964, 7.289], [2.709, 4.531, 10.031], [7.277, 1.375, 0.348], [7.494, 9.909, 7.105], [10.571, 9.534, 2.897], [4.522, 4.37, 7.569], [10.371, 2.986, 9.241], [3.419, 6.975, 8.7], [1.316, 0.459, 4.577], [8.33, 3.746, 0.672], [5.742, 3.085, 1.557], [1.424, 6.618, 2.629], [7.7, 8.128, 2.423], [1.494, 4.886, 4.667], [0.519, 5.028, 0.766], [9.252, 6.104, 2.185], [2.795, 9.44, 8.181], [2.947, 8.82, 2.328], [5.854, 5.897, 5.927], [0.084, 7.878, 0.832], [7.268, 6.504, 0.377], [5.338, 8.682, 8.184], [1.52, 8.44, 4.594], [3.074, 0.888, 6.567], [7.027, 9.826, 9.721], [7.823, 7.704, 8.563], [5.802, 8.084, 4.256], [9.147, 5.594, 9.381], [9.252, 1.67, 7.215], [2.877, 4.283, 2.091], [9.839, 4.136, 5.974], [5.767, 1.901, 4.058], [2.97, 1.213, 9.347], [8.972, 9.947, 0.991], [9.294, 0.546, 9.42], [3.132, 2.106, 4.057], [7.963, 2.155, 2.699], [1.493, 2.528, 0.8], [0.858, 0.709, 8.023], [4.501, 4.511, 3.99], [3.606, 0.605, 1.388], [5.492, 9.484, 2.01], [8.131, 1.594, 5.203], [6.604, 5.811, 2.931]], "Si": [[4.024, 9.626, 1.395], [8.143, 0.121, 10.442], [7.711, 6.31, 9.391], [6.526, 8.966, 3.156], [1.92, 4.039, 0.798], [7.263, 1.314, 3.863], [6.93, 9.035, 8.313], [7.658, 6.567, 1.975], [2.374, 7.788, 3.395], [6.083, 4.89, 7.138], [2.469, 0.448, 8.039], [10.18, 1.554, 8.563], [0.459, 9.701, 4.426], [2.252, 1.523, 5.308], [7.33, 2.672, 1.28], [0.847, 4.201, 5.944], [0.117, 6.474, 1.622], [10.495, 9.478, 1.283], [3.918, 8.557, 8.926]], "Ta": [[4.541, 2.91, 3.062], [3.049, 5.195, 8.33]]}}, "structure_relaxed_by_dft": {"cubic_cell_side_angstrom": 10.587, "positions_angstrom": {"Al": [[2.215, 1.023, 0.377], [5.539, 6.39, 4.223], [9.622, 4.198, 10.199], [8.671, 0.159, 6.232], [2.818, 5.101, 3.614], [8.548, 3.023, 6.28]], "O": [[9.828, 9.716, 5.469], [3.972, 9.011, 10.554], [6.54, 5.521, 8.546], [3.565, 6.694, 3.877], [7.04, 3.678, 6.756], [1.364, 2.675, 6.066], [1.063, 10.329, 0.566], [7.325, 10.29, 3.765], [1.563, 5.011, 7.243], [2.693, 4.469, 9.999], [7.238, 1.35, 0.385], [7.462, 9.928, 7.124], [0.049, 9.488, 2.91], [4.486, 4.465, 7.546], [10.369, 3.017, 9.166], [3.408, 7.015, 8.784], [1.304, 0.425, 4.664], [8.329, 3.723, 0.641], [5.774, 3.096, 1.612], [1.418, 6.63, 2.615], [7.665, 8.144, 2.342], [1.492, 4.834, 4.64], [0.509, 5.035, 0.741], [9.234, 6.105, 2.146], [2.806, 9.452, 8.212], [3.02, 8.828, 2.386], [5.851, 5.892, 5.868], [0.066, 7.885, 0.808], [7.268, 6.504, 0.329], [5.352, 8.666, 8.249], [1.564, 8.406, 4.621], [3.076, 0.904, 6.634], [7.076, 9.772, 9.768], [7.844, 7.7, 8.513], [5.789, 8.128, 4.204], [9.138, 5.578, 9.323], [9.269, 1.641, 7.181], [2.852, 4.246, 2.052], [9.826, 4.157, 5.996], [5.724, 1.792, 3.962], [2.992, 1.207, 9.401], [9.016, 10.007, 1.031], [9.28, 0.609, 9.447], [3.105, 2.088, 4.14], [7.976, 2.176, 2.711], [1.433, 2.526, 0.785], [0.866, 0.693, 8.069], [4.484, 4.375, 3.928], [3.58, 0.693, 1.486], [5.526, 9.637, 2.028], [8.09, 1.597, 5.208], [6.6, 5.837, 2.891]], "Si": [[4.04, 9.706, 1.45], [8.149, 0.13, 10.469], [7.718, 6.32, 9.349], [6.549, 9.003, 3.126], [1.887, 4.026, 0.767], [7.269, 1.298, 3.847], [6.944, 9.031, 8.339], [7.644, 6.582, 1.921], [2.405, 7.764, 3.401], [6.084, 4.915, 7.104], [2.475, 0.455, 8.092], [10.178, 1.554, 8.541], [0.477, 9.65, 4.459], [2.236, 1.506, 5.379], [7.334, 2.67, 1.29], [0.837, 4.195, 5.942], [0.11, 6.49, 1.61], [10.519, 9.477, 1.295], [3.926, 8.598, 8.984]], "Ta": [[4.472, 2.78, 3.001], [3.036, 5.255, 8.346]]}}, "run_times": ["a learned potential's quench at 7 K/ps in LAMMPS, 4 melts to a run, 4 runs (398 to 401 atoms): 2,653 to 4,326 s each on 4 vCPUs (AMD EPYC).", "a learned potential's quench of 6 small cells in LAMMPS (80 atoms): 224 s on 4 vCPUs (AMD EPYC).", "r²SCAN relaxation, 6 runs (79 to 80 atoms): 24 to 155 s each on 16 vCPUs (AMD EPYC, Intel Xeon).", "r²SCAN single point, 6 runs (79 to 80 atoms): 6 to 16 s each on 16 vCPUs (AMD EPYC).", "HSE06 single point, 6 runs (79 to 80 atoms): 14 to 29 s each on 16 vCPUs (AMD EPYC)."]}